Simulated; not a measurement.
{"series": "Rh vacancy at the dislocations of Rh", "what_changes": "the dislocation", "about": "These values are gathered from the members' own records, and the series may have further members that aren't given here. A pair of members is compared in the methods that have both. The methods disagree on it if two put it in opposite orders, each by more than any stated margin, and it's otherwise too close to tell if one is within that margin. Signs are counted likewise. A percentage is null where the mean size is within the margin. Agreement between methods doesn't show that they're right.", "quantities": [{"quantity": "the binding energy at the best place found, in eV (positive for attraction)", "methods_and_checks": ["Plane-wave PAW DFT, on periodic arrays of dislocations 1 to 4 nm apart. PBEsol relaxed the structures, or RPBE those of Fe, Co and Ni, and the other methods are single points. This kind of calculation narrowly missed its check against measurements. r²SCAN gave 9 of 13 bindings within a factor of 1.5 (median error 18%), while H in Al, N in Fe, O in Ta and Ag in Al were 36 to 70% too weak. Differences between like cases had 13 of 16 signs right, but a median error of 53%, where 50% was allowed. That covers only the hosts Al, Fe, Ni, Cu, Ag, Ta and W."], "members": [{"member": "1/2⟨110⟩ edge dislocation"}, {"member": "1/2⟨110⟩ 60° dislocation", "r²SCAN": 0.8}]}]}